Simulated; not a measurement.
{"series": "Adsorption of ethyl compounds, EtX, on TiN(111), with a full layer of O in the places of the next N, and H on one O in three, beyond DFT", "what_changes": "the head group X", "about": "These values are gathered from the members' own records, and the series may have further members that aren't given here. A pair of members is compared in the methods that have both. The methods disagree on it if two put it in opposite orders, each by more than any stated margin, and it's otherwise too close to tell if one is within that margin. Signs are counted likewise. A percentage is null where the mean size is within the margin. Agreement between methods doesn't show that they're right.", "quantities": [{"quantity": "adsorption energy, in eV", "methods_and_checks": ["Plane-wave PAW DFT, with one adsorbate in a periodic slab's cell. A learned potential proposed the poses, r²SCAN+rVV10 relaxed the best, and the other functionals took its lowest structure, which they relaxed again on metals and left as it was elsewhere, so another form may be lower in them. Each value is for the lowest structure found in which the adsorbate stays whole, counted from the clean slab and the free adsorbate, and is negative for binding. A member that reacted in every start, or in effect in its lowest structure, is missing. Reactions weren't searched for and no barrier was calculated, so a member with no remark on a lower product may be only metastable too. Members can also differ in their cell, as each one's coverage shows, and unlike surfaces in their slab's thickness and in how fully they're ended. The methods beyond DFT are single points on r²SCAN+rVV10's structures. The RPA takes the whole slab and PBEsol's orbitals, and rSE adds renormalised single excitations. A CCSD(T)-corrected value is RPA+rSE's on the slab, or failing that r²SCAN+rVV10's, plus CCSD(T)'s difference from it on a capped cluster."], "members": [{"member": "EtOH", "note": "1.1 per nm²; hydrogen-bonded; in r²SCAN+rVV10 its class is unchecked against measurements; in RPA its class is unchecked against measurements", "RPA": -0.65, "r²SCAN+rVV10": -0.79, "rev-vdW-DF2": -0.74, "vdW-DF2": -0.67}, {"member": "EtSH", "note": "1.1 per nm²; hydrogen-bonded; in r²SCAN+rVV10 its class is unchecked against measurements; in RPA its class is unchecked against measurements", "RPA": -0.56, "r²SCAN+rVV10": -0.69, "rev-vdW-DF2": -0.64, "vdW-DF2": -0.59}], "agreement": {"margin": 0.05, "all methods": {"on_each_member's_sign": {"agree": 2, "disagree": 0}, "on_each_pair's_order": {"agree": 1, "disagree": 0}}, "r²SCAN+rVV10 against RPA": {"on_each_member's_sign": {"agree": 2, "disagree": 0}, "on_each_pair's_order": {"agree": 1, "disagree": 0}, "mean_difference": -0.135, "mean_absolute_difference_as_percent_of_the_mean_size": 22.3, "mean_absolute_difference_in_changes_between_members_as_percent_of_their_mean_size": 11.1}, "rev-vdW-DF2 against RPA": {"on_each_member's_sign": {"agree": 2, "disagree": 0}, "on_each_pair's_order": {"agree": 1, "disagree": 0}, "mean_difference": -0.085, "mean_absolute_difference_as_percent_of_the_mean_size": 14.0, "mean_absolute_difference_in_changes_between_members_as_percent_of_their_mean_size": 11.1}, "vdW-DF2 against RPA": {"on_each_member's_sign": {"agree": 2, "disagree": 0}, "on_each_pair's_order": {"agree": 1, "disagree": 0}, "mean_difference": -0.025, "mean_absolute_difference_as_percent_of_the_mean_size": 4.1, "mean_absolute_difference_in_changes_between_members_as_percent_of_their_mean_size": 11.1}}}]}